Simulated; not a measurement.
{"property": "how strain changes a point defect's energies", "host": "polar Hf0.5Zr0.5O2 with its cations ordered", "formula": "HfZrO4", "defect": "Sb on a site of Hf", "symbol": "Sb_Hf", "method": "Plane-wave PAW DFT, in a supercell of 144 sites with one k-point away from Γ, Gaussian smearing of 0.01 eV and no symmetry, at 0 K and without vibrations, dispersion or spin–orbit coupling. Each charge starts from its own lowest site, structure and spin, which a search of many sites, rebonded shapes and random moves had found in r²SCAN and HSE06, without strain. HSE06 relaxed the atoms to 0.005 eV/Å without strain, and to 0.01 at each strain of the series. DD-r²SCAN and r²SCAN each moved the atoms again, without strain. Each method has its own lattice and elastic constants, and its cutoff's middle is 510 eV in HSE06, 570 eV in DD-r²SCAN and 570 eV in r²SCAN. DD-r²SCAN is a dielectric-dependent global hybrid on r²SCAN, whose 20.5% of exact exchange is the inverse of r²SCAN's optical permittivity. Each relaxed cell was searched for lower electronic states. A strained one starts from the unstrained structure and magnetic order, so another form may come lower under strain. Dipoles come from the stress less the perfect supercell's, averaged over the defect's own symmetry. Charged formation energies have Kumagai and Oba's correction, with r²SCAN's static permittivity and its slope in the strain. Their dipoles take the band edge's own slope, in place of the program's estimated offset.", "known_error": "Against measurements, and as a share of their mean size, HSE06 missed the volumes of 12 dopants in Si, Ge, GaAs and diamond by 20% on average, the pressure shifts of 16 levels in Si, Ge, GaAs and InP by 19%, and the traceless dipoles of 6 defects in Si and diamond by 26%, with every clear sign right. Most of those levels' shifts are largely the band's own. No other host was checked, and so no oxide or nitride.", "definitions": "Strain and stress are positive in tension. The conventional cell's a lies along x and its b in the plane of x and y, and tensors are listed as xx, yy, zz, yz, xz and xy. The elastic dipole is minus the formation energy's slope in the strain, with the atoms' chemical potentials fixed. The relaxation volume is that energy's slope in the pressure, where 1 Å³ is 6.24 meV/GPa. It's the crystal's change of volume at a fixed number of sites. An atom's listed neighbours are only its nearest, and may leave out bonds that are over about a tenth longer. A charged defect's values depend on where its electrons go, and have the Fermi level tied to the valence band's top unless they name the conduction band. Where a strain splits either edge, dipoles and slopes take its mean, while the series takes the highest valence state and the lowest conduction one. Under biaxial strain the crystal is a film on the named plane with a free face, and under uniaxial stress a bar along the named direction with free sides, both by linear elasticity. The values hold only for the printed form and its copies under the host's symmetry. Any form on an unlike site or along an unlike bond wasn't strained, though it can lie close in energy and have slopes of the other sign.", "notes": ["By the search it can also take the charge -5, at which it wasn't strained."], "host_crystal": {"space_group": "Pc", "a_b_c_Å": {"HSE06": [5.256, 5.046, 5.072], "DD-r²SCAN": [5.242, 5.034, 5.059], "r²SCAN": [5.265, 5.051, 5.078]}, "β_in_HSE06_degrees": 90.2, "volume_per_atom_Å3": {"HSE06": 11.21, "DD-r²SCAN": 11.13, "r²SCAN": 11.25}, "bulk_modulus_GPa": {"HSE06": 215, "DD-r²SCAN": 227, "r²SCAN": 214}, "elastic_constants_in_HSE06_GPa": {"C11": 370, "C12": 141, "C13": 105, "C22": 415, "C23": 132, "C25": 3, "C33": 406, "C35": 3, "C44": 95, "C46": -2, "C55": 88, "C66": 130}, "band_gap_eV": {"HSE06": 5.63, "DD-r²SCAN": 6.36, "r²SCAN": 4.47}, "gap_under_pressure_meV_per_GPa": {"HSE06": 10.9, "DD-r²SCAN": 13.5, "r²SCAN": 13.0}, "dipole_to_add_per_unit_charge_for_the_conduction_band_in_HSE06_eV": [-0.3, 3.6, 4.3, 0.0, 0.6, 0.0]}, "states": [{"charge": 1, "net_spin_μB": 0, "structure_in_HSE06": {"point_group_within_0.1_Å": "1", "in_words": "One Sb has 6 O at 1.95 to 2.10 Å, and lies 0.19 Å from a site of Hf, which in the perfect crystal has 7 neighbours at a mean 2.15 Å.", "nearest_atoms_Å": ["Sb 0.00 0.00 0.00", "O -0.99 1.47 -0.80", "O 0.40 0.96 1.69", "O -1.40 -1.01 1.01", "O 1.60 0.95 -0.77", "O 0.77 -1.30 -1.33", "O 1.16 -1.34 1.13"]}, "Bader_charges_and_volumes_in_HSE06": "Sb +3.08 e and 9.0 Å³; the perfect host's Hf +2.78 e and 9.7 Å³; the perfect host's O -1.38 e and 11.9 Å³; the perfect host's Zr +2.74 e and 9.8 Å³", "elastic_dipole_eV": {"HSE06": [7.3, -2.2, 0.5, 3.1, 3.1, 0.7], "DD-r²SCAN": [6.2, -2.9, -0.2, 3.1, 3.0, 0.7], "r²SCAN": [5.9, -2.1, 0.0, 2.8, 2.5, 0.5]}, "relaxation_volume_Å3": {"HSE06": 1.7, "DD-r²SCAN": 0.9, "r²SCAN": 1.1}, "relaxation_volume_with_the_Fermi_level_at_the_conduction_band_Å3": {"HSE06": 3.4, "DD-r²SCAN": 3.0, "r²SCAN": 3.2}, "slopes_of_the_formation_energy": {"meV_per_%_of_biaxial_strain": {"(0 0 1)": {"HSE06": -48, "DD-r²SCAN": -34, "r²SCAN": -38}}, "meV_per_%_of_strain_under_uniaxial_stress": {"[1 0 0]": {"HSE06": -79, "DD-r²SCAN": -72, "r²SCAN": -66}}}}, {"charge": -1, "net_spin_μB": 0, "structure_in_HSE06": {"point_group_within_0.1_Å": "1", "in_words": "One Sb has 3 O at 2.06 to 2.12 Å and 2 O at 2.35 to 2.40 Å, and lies 0.18 Å from a site of Hf, which in the perfect crystal has 7 neighbours at a mean 2.15 Å. The host's other largest moves are O by 0.31 Å.", "nearest_atoms_Å": ["Sb 0.00 0.00 0.00", "O -0.88 1.72 -0.73", "O 0.52 0.86 1.80", "O 1.78 0.85 -0.79", "O -1.53 -1.23 1.29", "O 1.27 -1.58 1.27", "O 1.22 -1.73 -1.44"]}, "Bader_charges_and_volumes_in_HSE06": "Sb +2.10 e and 13.9 Å³", "elastic_dipole_eV": {"HSE06": [11.1, 15.8, 12.1, -0.6, 0.5, -0.6], "DD-r²SCAN": [12.4, 16.5, 12.3, -0.6, 0.4, -0.7], "r²SCAN": [11.7, 15.6, 12.0, -0.5, 0.3, -0.7]}, "relaxation_volume_Å3": {"HSE06": 9.5, "DD-r²SCAN": 9.6, "r²SCAN": 9.7}, "relaxation_volume_with_the_Fermi_level_at_the_conduction_band_Å3": {"HSE06": 7.8, "DD-r²SCAN": 7.4, "r²SCAN": 7.6}, "slopes_of_the_formation_energy": {"meV_per_%_of_biaxial_strain": {"(0 0 1)": {"HSE06": -199, "DD-r²SCAN": -216, "r²SCAN": -201}}, "meV_per_%_of_strain_under_uniaxial_stress": {"[1 0 0]": {"HSE06": -46, "DD-r²SCAN": -53, "r²SCAN": -49}}}}], "levels": [{"transition": "(+1/-1)", "above_the_valence_band_eV": {"HSE06": 3.26, "DD-r²SCAN": 3.76, "r²SCAN": 2.5}, "growth_of_its_distance_from_the_valence_band_meV_per_GPa": {"HSE06": 24, "DD-r²SCAN": 27, "r²SCAN": 27}, "growth_of_its_distance_from_the_conduction_band_meV_per_GPa": {"HSE06": -14, "DD-r²SCAN": -14, "r²SCAN": -14}}], "agreement_of_the_methods": "Each of the defect's volumes and slopes has 3 methods. Of the 10 that aren't close to zero, they agree on every sign, and their range is a median 11% of the largest size. They agree on the order of the charges' volumes.", "series_in_HSE06": {"hydrostatic_pressure": {"volume_change_%": [-1.5, 0.0, 1.5], "pressure_GPa": [3.38, 0.0, -3.06], "band_gap_eV": [5.668, 5.627, 5.598], "charge_+1": {"change_in_formation_energy_meV": [14, 0, -52], "the_same_at_the_conduction_band_meV": [56, 0, -81], "mean_distance_from_Sb_to_its_6_nearest_O_Å": [2.016, 2.01, 2.01]}, "charge_-1": {"change_in_formation_energy_meV": [196, 0, -187], "mean_distance_from_Sb_to_its_3_nearest_O_Å": [2.084, 2.085, 2.085]}, "(+1/-1)_above_the_valence_band_eV": [3.353, 3.263, 3.195]}, "biaxial_strain_on_(0 0 1)": {"strain_%": [-2.0, -1.0, 0.0, 1.0, 2.0], "stress_GPa": [-10.21, -4.89, 0.0, 4.36, 8.01], "volume_change_per_unit_strain": 1.42, "band_gap_eV": [5.648, 5.638, 5.627, 5.625, 5.643], "rise_of_the_valence_top_beyond_its_mean_slope_meV": [0, -1, 0, -4, -19], "charge_+1": {"change_in_formation_energy_meV": [8, 26, 0, -72, -191], "the_same_at_the_conduction_band_meV": [29, 37, 0, -73, -175], "mean_distance_from_Sb_to_its_6_nearest_O_Å": [2.024, 2.017, 2.01, 2.009, 2.008]}, "charge_-1": {"change_in_formation_energy_meV": [381, 197, 0, -199, -385], "mean_distance_from_Sb_to_its_3_nearest_O_Å": [2.086, 2.085, 2.085, 2.084, 2.08]}, "(+1/-1)_above_the_valence_band_eV": [3.449, 3.348, 3.263, 3.199, 3.166]}, "uniaxial_stress_along_[1 0 0]": {"strain_%": [-1.0, 0.0, 1.0], "stress_GPa": [-3.24, 0.0, 2.98], "volume_change_per_unit_strain": 0.55, "band_gap_eV": [5.607, 5.627, 5.648], "charge_+1": {"change_in_formation_energy_meV": [71, 0, -89], "the_same_at_the_conduction_band_meV": [51, 0, -68], "mean_distance_from_Sb_to_its_6_nearest_O_Å": [2.016, 2.01, 2.007]}, "charge_-1": {"change_in_formation_energy_meV": [44, 0, -48], "mean_distance_from_Sb_to_its_3_nearest_O_Å": [2.084, 2.085, 2.086]}, "(+1/-1)_above_the_valence_band_eV": [3.249, 3.263, 3.283]}}, "run_times": ["HSE06 relaxation and search for lower states of the perfect supercell, in the DFT code (144 atoms): 38 s on one H100.", "HSE06 relaxation and search for lower states, in the DFT code, 2 runs (144 atoms): 35 to 39 s each on one H200.", "HSE06 relaxations and searches for lower states under strain of the perfect supercell, in the DFT code, 2 runs (144 atoms): 71 to 140 s each on one H200.", "HSE06 relaxations and searches for lower states under strain of the perfect supercell, in the DFT code (144 atoms): 72 s on one H100.", "HSE06 relaxations and searches for lower states under strain, in the DFT code, 2 runs (144 atoms): 244 to 269 s each on one H200.", "DD-r²SCAN relaxation and search for lower states of the perfect supercell, in the DFT code (144 atoms): 51 s on one H100.", "DD-r²SCAN relaxation and search for lower states, in the DFT code, 2 runs (144 atoms): 47 to 48 s each on one H200.", "r²SCAN relaxation and search for lower states of the perfect supercell, in the DFT code (144 atoms): 185 s on 8 vCPUs (AMD EPYC).", "r²SCAN relaxation and search for lower states, in the DFT code, 2 runs (144 atoms): 322 to 394 s each on 8 vCPUs (AMD EPYC, Intel Xeon)."]}